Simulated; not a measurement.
{"formula": "Y4Ni3In16", "space_group": "P4/mmm", "property": "Bader charges", "method": {"name": "r²SCAN, with Bader's analysis of the density", "program": "our DFT code", "known_error": "In our tests on over 100 crystals, our DFT code's and VASP's mean charges of an element differed by 0.01 e in the median, and by about 0.3 e at most, in perchlorates, where our DFT code's match a calculation with all the electrons."}, "notes": ["Sites are numbered by element in the order of the structure's list, and are given only where an element's atoms differ by 0.05 e or more.", "A Bader charge is not an oxidation state: in a salt it's usually smaller, and in an alloy it also counts how the atoms share the space.", "Our own script averages the atoms' charges, and gives any maximum of the density on a bond between two like atoms of a non-metal or metalloid to those atoms.", "Electrons between the atoms, as in an electride, count as an atom's unless the density has a maximum there."], "values": {"mean_charges_e": {"Y": 1.49, "Ni": -0.5, "In": -0.28}, "charges_of_unlike_sites_e": {"In1": -0.43, "In2": -0.49, "In3": -0.41, "In4": -0.12}, "mean_basin_volumes_Å3": {"Y": 17.3, "Ni": 16.0, "In": 25.0}}, "structure": {"cell": {"a": 6.561, "c": 12.021}, "sites": [["Y", "4i", 0, 0.5, 0.1932], ["Ni", "1a", 0, 0, 0], ["Ni", "2e", 0, 0.5, 0.5], ["In", "2g", 0, 0, 0.2134], ["In", "2h", 0.5, 0.5, 0.1968], ["In", "4j", 0.2724, 0.2724, 0], ["In", "8r", 0.2528, 0.2528, 0.3804]], "relaxed_in": "r²SCAN", "starting_structure": "a guess, made by putting other elements into a known structure and scaling its cell"}, "ground_state": {"method": "r²SCAN", "program": "our DFT code", "energy_above_hull_meV_per_atom": 29, "magnetic_order": "none"}, "run_times": {"this_property": ["Our DFT code, r²SCAN single point with Bader charges (23 atoms, 192 k-points): 50 s on 16 vCPUs (Intel Xeon)."]}}